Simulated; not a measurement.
{"property": "energy of a planar fault", "host": "InAs", "host_structure": "zinc-blende", "fault": "antiphase boundary on (1 1 0)", "condition": "2×10²⁰ free electrons per cm³", "series": ["The antiphase boundary on (1 1 0) in zinc-blende InAs, by free carriers"], "definition": "The energy is the excess over the perfect crystal, for each unit of the fault's area. The two elements change places across the boundary, so that as built like atoms bond, as many of each. As it relaxed, its two sides moved 0.6 Å sideways from the ideal structure's. The carriers have a uniform background of opposite charge in place of dopants, in the neutral crystal's lattice. The smearing weakens their binding, and a deep level can draw only on the carriers of this short cell.", "method": "r²SCAN, with plane waves and PAW, in a periodic cell of 56 atoms with no vacuum, and two boundaries in its 61 Å. Its structure was searched for in the unstrained neutral crystal. The learned potential PET-MAD relaxed 4 shaken starts, and 4 in cells doubled in the plane. r²SCAN relaxed the ideal structure, the potential's lowest and a shake of the best, with the atoms and the cell's third vector free. No atom was added or removed. The best was then shaken and relaxed again with the free carriers, so a quite different form that this favours would be missed. The plane waves faded out smoothly about a cutoff of 390 eV, with Gaussian smearing of 0.1 eV, and energies are taken to zero width. It was relaxed on 12×9×1 k-points, and its energy is on 23×17×2. The DFT code's search for lower electronic states ran on each final structure, and included magnetic ones. HSE06, PBEsol and LDA repeated it as single points on r²SCAN's structures, at 300, 300 and 300 eV. The structures were scaled by 0.996 for PBEsol and 0.986 for LDA, which brings the pure host to that functional's own volume. HSE06 took the coarser mesh, and its energies add r²SCAN's change from that to the finer one. There is no spin–orbit coupling, and no vibration or temperature. Neighbours are listed out to 3.23 Å, or to 1.22 times the nearest one's distance if that is more.", "known_errors": "Boundaries of this sort haven't been checked against measurements. Cells half as long again moved 14 faults' energies by 1.2 mJ/m² (0.5%) on average, and at most by 9 (2.5%). A search with about three times the starts changed none of 19 boundaries drawn at random. The effect of strain or of carriers hasn't been checked against measurements.", "doubts": ["Some of these results are doubtful; see the notes after them."], "fault_energy_mJ_per_m2": {"r2SCAN": 440, "HSE06": 434, "PBEsol": 362, "LDA": 368}, "agreement": "The methods agree on the sign. They span 78, or 19% of their mean size.", "at_the_fault_r2SCAN": {"energy_for_each_cell_of_the_plane_meV": 725.2, "area_of_that_cell_ang2": 26.39, "on_the_coarser_mesh_mJ_per_m2": 440, "expansion_along_the_normal_ang": 0.04, "nearest_inequivalent_atoms": [{"element": "In", "height_ang": -5.46, "neighbours_ang": "1 As at 2.633, 1 As at 2.638, 2 As at 2.645", "bader_charge_e": 0.83}, {"element": "As", "height_ang": -5.39, "neighbours_ang": "2 In at 2.645, 1 In at 2.652, 1 In at 2.661", "bader_charge_e": -0.84}, {"element": "As", "height_ang": -3.3, "neighbours_ang": "1 In at 2.633, 3 In at 2.642", "bader_charge_e": -0.85}, {"element": "In", "height_ang": -3.22, "neighbours_ang": "2 As at 2.641, 1 As at 2.661, 1 As at 2.696", "bader_charge_e": 0.83}, {"element": "As", "height_ang": -1.09, "neighbours_ang": "1 As at 2.457, 2 In at 2.674, 1 In at 2.696", "bader_charge_e": -0.58}, {"element": "In", "height_ang": -1.04, "neighbours_ang": "1 As at 2.645, 2 As at 2.674, 1 In at 2.764", "bader_charge_e": 0.58}]}, "perfect_crystal_r2SCAN": {"space_group": "F-43m (216)", "unstrained_cell_to_which_the_indices_refer": {"a_ang": 6.109, "b_ang": 6.109, "c_ang": 6.109, "alpha": 90.0, "beta": 90.0, "gamma": 90.0}, "bulk_modulus_at_fixed_shape_and_sites_GPa": 57, "unstrained_gap_eV": 0.09, "atoms": [{"element": "In", "neighbours_ang": "4 As at 2.645", "bader_charge_e": 0.84}, {"element": "As", "neighbours_ang": "4 In at 2.645", "bader_charge_e": -0.85}]}, "structure_r2SCAN": {"space_group": "Pnnm (58)", "cell_ang": [[4.32, 0.0, 0.0], [0.0, 6.109, 0.0], [0.0, 0.0, 60.557]], "atoms_ang": ["In 2.159 3.355 1.037", "As 0.000 4.882 1.053", "In 0.000 0.300 3.216", "As 2.159 1.827 3.195", "In 2.159 3.356 5.350", "As 0.000 4.884 5.378", "In 0.000 0.298 7.549", "As 2.159 1.825 7.502", "In 2.159 3.358 9.649", "As 0.000 4.883 9.719", "In 0.000 0.325 11.882", "As 2.159 1.843 11.803", "In 2.159 3.209 14.068", "As 0.000 4.784 14.014", "As 0.000 -0.195 16.195", "In 2.159 1.380 16.141", "As 2.159 2.745 18.407", "In 0.000 4.263 18.327", "As 0.000 -0.295 20.490", "In 2.159 1.230 20.560", "As 2.159 2.763 22.707", "In 0.000 4.290 22.660", "As 0.000 -0.295 24.831", "In 2.159 1.232 24.859", "As 2.159 2.761 27.014", "In 0.000 4.289 26.993", "As 0.000 -0.294 29.156", "In 2.159 1.233 29.172", "As 2.159 2.760 31.331", "In 0.000 4.288 31.315", "As 0.000 -0.293 33.474", "In 2.159 1.234 33.494", "As 2.159 2.759 35.657", "In 0.000 4.287 35.629", "As 0.000 -0.291 37.781", "In 2.159 1.236 37.828", "As 2.159 2.760 39.998", "In 0.000 4.285 39.928", "As 0.000 -0.309 42.081", "In 2.159 1.209 42.160", "As 2.159 2.859 44.292", "In 0.000 4.434 44.347", "In 0.000 0.154 46.420", "As 2.159 1.729 46.474", "In 2.159 3.379 48.606", "As 0.000 4.897 48.685", "In 0.000 0.303 50.838", "As 2.159 1.828 50.768", "In 2.159 3.353 52.939", "As 0.000 4.879 52.985", "In 0.000 0.301 55.138", "As 2.159 1.829 55.109", "In 2.159 3.354 57.272", "As 0.000 4.881 57.293", "In 0.000 0.300 59.451", "As 2.159 1.828 59.435"]}, "notes_on_the_results": {"doubts": ["In HSE06 the DFT code warned of excitonic_instability and gap_may_close. That is a numerical caution on a cell with little or no gap, and not a finding."]}, "run_times": ["r²SCAN relaxation of the perfect crystal, in the DFT code (2 atoms): 10 s on 8 vCPUs (AMD EPYC).", "a search of a boundary's structures on the learned potential PET-MAD (56 atoms): 46 s on 16 vCPUs (AMD EPYC).", "r²SCAN relaxation of a fault, with single points of it and of the perfect crystal, in the DFT code (56 atoms): 1,169 s on 16 vCPUs (AMD EPYC).", "r²SCAN relaxation of a fault under its strain or carriers, with single points of it and of the perfect crystal, in the DFT code, in which at least one calculation stopped for want of memory (56 atoms): 2,230 s on 16 vCPUs (Intel Xeon).", "HSE06 single points on r²SCAN's structures, in the DFT code (56 atoms): 1,463 s on 32 vCPUs (Intel Xeon).", "PBEsol search for the perfect crystal's volume, in the DFT code (2 atoms): 4 s on 8 vCPUs (AMD EPYC).", "PBEsol single points on r²SCAN's structures, in the DFT code (56 atoms): 1,639 s on 32 vCPUs (Intel Xeon).", "LDA search for the perfect crystal's volume, in the DFT code (2 atoms): 4 s on 8 vCPUs (AMD EPYC).", "LDA single points on r²SCAN's structures, in the DFT code (56 atoms): 556 s on 32 vCPUs (Intel Xeon)."]}